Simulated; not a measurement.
{"title": "A molecule breaks one of a surface atom's bonds (the etchant: Cl₂; the proton's relay: none; the surface: 4H-SiC(0001), with one H on each top Si atom; the site: 1; the bond: to *C (a back bond); the atom's end groups: H; the atom's bonds to the solid: 3)", "sort": "a molecule breaks one of a surface atom's bonds", "series": [{"series": "A molecule breaks one of a surface atom's bonds (the proton's relay: none; the surface: 4H-SiC(0001), with one H on each top Si atom; the site: 1; the bond: to *C (a back bond); the atom's end groups: H; the atom's bonds to the solid: 3)", "what_changes": "the etchant", "here": "Cl₂"}, {"series": "A molecule breaks one of a surface atom's bonds (the etchant: Cl₂; the proton's relay: none; the atom's end groups: H; the atom's bonds to the solid: 3; the kind of bond: one to the solid)", "what_changes": "the surface and its site, and where an atom has unlike bonds the one that breaks", "here": "4H-SiC(0001), with one H on each top Si atom; site 1; (*C)₃SiH; bond to *C (a back bond)"}], "method": "The structures were to be converged with r²SCAN+rVV10 on a slab, in VASP 6.6.1, after any search for them with a learned potential.", "no_result": "It reacted in another way first. Nor did the potential find a product that holds together.", "run_times": ["search for the step's paths with the learned potential PET-MAD and D3(BJ), 2 runs (122 atoms): 1,487 to 9,817 s each on 16 vCPUs (AMD EPYC, Intel Xeon).", "starts for a second search with the learned potential PET-MAD and D3(BJ), 2 runs (122 atoms): 434 to 534 s each on 8 vCPUs (AMD EPYC).", "searches for saddles and their ends with a learned potential, and not DFT, 2 runs (122 atoms): 32 to 124 s each on one shared H100.", "r²SCAN+rVV10 relaxation in VASP, with the learned potential PET-MAD choosing the steps, 7 runs (120 to 122 atoms): 194 to 1,135 s each on 32 vCPUs (AMD EPYC, Intel Xeon).", "r²SCAN+rVV10 single point in VASP, after a rough start in RPBE, 7 runs (120 to 122 atoms): 175 to 260 s each on 32 vCPUs (AMD EPYC).", "r²SCAN+rVV10 relaxation of a molecule in VASP, with the learned potential PET-MAD choosing the steps (2 atoms): 92 s on 8 vCPUs (AMD EPYC).", "r²SCAN+rVV10 single point of a molecule in VASP, after a rough start in RPBE (2 atoms): 130 s on 8 vCPUs (AMD EPYC).", "r²SCAN+rVV10 search for saddles and their ends in VASP, with the learned potential PET-MAD choosing the steps, 2 runs (122 atoms): 1,442 to 21,403 s each on 32 vCPUs (AMD EPYC).", "search for the lowest product with the learned potential PET-MAD and D3(BJ), 2 runs (122 atoms): 323 to 377 s each on 16 vCPUs (Intel Xeon).", "rev-vdW-DF2 single point of a molecule in VASP, after a rough start in RPBE (2 atoms): 137 s on 8 vCPUs (AMD EPYC).", "RPBE single point of a molecule in VASP, after a rough start in RPBE (2 atoms): 50 s on 8 vCPUs (AMD EPYC).", "HSE06-D3(BJ) single point of a molecule in VASP, after a rough start in RPBE (2 atoms): 31 s on 8 vCPUs (AMD EPYC).", "rev-vdW-DF2 single point in VASP, after a rough start in RPBE, 3 runs (120 to 122 atoms): 135 to 256 s each on 16 vCPUs (AMD EPYC).", "RPBE single point in VASP, after a rough start in RPBE, 3 runs (120 to 122 atoms): 112 to 167 s each on 16 vCPUs (AMD EPYC, Intel Xeon).", "HSE06-D3(BJ) single point in VASP, after a rough start in RPBE, 3 runs (120 to 122 atoms): 200 to 479 s each on 32 vCPUs (AMD EPYC).", "r²SCAN+rVV10 force constants by finite differences in VASP, 3 runs (120 to 122 atoms): 2,669 to 4,749 s each on 32 vCPUs (AMD EPYC, Intel Xeon).", "r²SCAN+rVV10 force constants by finite differences in VASP (2 atoms): 271 s on 8 vCPUs (AMD EPYC).", "search for open lines to the bond with the learned potential PET-MAD and D3(BJ) (122 atoms): 813 s on 16 vCPUs (AMD EPYC)."]}